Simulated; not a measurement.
{"formula": "MnAs4S7", "space_group": "C2/m", "property": "orbital make-up of the electronic states", "method": {"name": "r²SCAN+rVV10, with Löwdin's projections of the states", "program": "our DFT code", "known_error": "In our tests on 61 crystals, our DFT code and VASP agreed within 0.05 eV on a centre and 1 point on a share nine times in ten, but another choice of orbitals often changes a share by 10 to 60% of itself, and typically moves a centre by 0.1 eV, or by 0.3 for an early metal's d and 0.7 for a metal's p."}, "notes": ["Our DFT code projects the states on free atoms' orbitals, made orthogonal by Löwdin's method, and our own script averages over energy, so counts and shares are approximate.", "A shell's centre is the mean energy of the middle 80% of its filled states, over all its element's atoms, and its marks are the means around their 10% and 90% points. Its count includes its share of the bonds, so a formally empty shell has one too.", "Energies are from the valence-band top, and states are counted down to −12 eV, or −17 for As 4s, As 4p and S 3p. A shell may have gaps between its marks, so its centre is a mean and needn't be a level. Weight in a distant band can pull a mark far out, and the centre too.", "The shares of the highest filled and the lowest empty state are means over any states that are degenerate with them. Those within 0.3 eV can differ, since a flatter band nearby can outweigh that state.", "The rest of the states lies in shells that aren't named, such as most elements' outer s, or in no orbital, as between the atoms. Most metals' empty p shells aren't projected on, so their neighbours' counts and shares take in part of that weight.", "The remaining notes are on the crystal's structure and ground state.", "Without a U, the gap in r²SCAN+rVV10 of a compound with moments on an open d shell can be several times too narrow.", "r²SCAN+rVV10 can choose the wrong magnetic order, or give one to a crystal that really has none."], "values": {"filled_shells": {"Mn 3d": {"electrons_per_atom": 5.3, "centre_eV": -2.83, "lower_mark_eV": -4.6, "upper_mark_eV": -0.7}, "As 4s": {"electrons_per_atom": 1.9, "centre_eV": -10.49, "lower_mark_eV": -15.4, "upper_mark_eV": -2.1}, "As 4p": {"electrons_per_atom": 2.6, "centre_eV": null, "lower_mark_eV": null, "upper_mark_eV": -2.2}, "S 3p": {"electrons_per_atom": 4.5, "centre_eV": -3.34, "lower_mark_eV": -6.9, "upper_mark_eV": -1.0}}, "shares_within_0.3_eV_of_the_valence_band_top_percent": {"S 3p": 62, "Mn 3d": 23, "As 4s": 7, "As 4p": 4, "the rest": 4}, "shares_within_0.3_eV_of_the_conduction_band_bottom_percent": {"As 4p": 67, "S 3p": 17, "Mn 3d": 2, "As 4s": 1, "the rest": 13}, "shares_of_the_highest_filled_state_percent": {"S 3p": 65, "Mn 3d": 23, "As 4s": 8, "As 4p": 2, "the rest": 3}, "shares_of_the_lowest_empty_state_percent": {"As 4p": 75, "S 3p": 21, "the rest": 4}}, "structure": {"cell": {"a": 12.317, "b": 3.622, "c": 11.679, "beta": 106.3}, "sites": [["Mn", "2a", 0, 0, 0], ["As", "4i", 0.1268, 0, 0.4483], ["As", "4i", 0.337, 0, 0.1481], ["S", "2d", 0, 0.5, 0.5], ["S", "4i", 0.0285, 0, 0.7968], ["S", "4i", 0.2638, 0, 0.6305], ["S", "4i", 0.348, 0, 0.9562]], "relaxed_in": "r²SCAN+rVV10", "starting_structure": "a guess, made by putting other elements into another crystal's structure, and relaxing or resizing it with learned potentials"}, "ground_state": {"method": "r²SCAN+rVV10", "program": "our DFT code", "energy_above_hull_meV_per_atom": 66, "magnetic_order": "antiferromagnetic"}, "notes_on_the_results": {"notes": ["Part of As 4p lies far down, among the s bands, which pull its lower mark down to −13.1 eV, and can pull its centre too, which comes out at −5.32 eV, so neither is given as a value."]}, "run_times": {"this_property": ["Our DFT code, r²SCAN+rVV10 single point with density of states (24 atoms, 192 k-points, 1,280-point k-mesh for the density of states, spin-polarised): 3.2 min on 16 vCPUs (AMD EPYC)."]}}